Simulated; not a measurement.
{"series": "Ordered monolayers: R = 11-aminoundecyl; bare NiAl(110); 4.33 molecules per nm²", "what_changes": "the head", "about": "These values are gathered from the members' own records, and the series may have further members that aren't given here. A pair of members is compared in the methods that have both. The methods disagree on it if two put it in opposite orders, each by more than any stated margin, and it's otherwise too close to tell if one is within that margin. Signs are counted likewise. A percentage is null where the mean size is within the margin. Agreement between methods doesn't show that they're right.", "quantities": [{"quantity": "the energy of the equation, per molecule, in eV", "methods_and_checks": ["Plane-wave PAW DFT in VASP 6.6.1, at 0 K with no vibrations. rev-vdW-DF2 relaxed the structures, and r²SCAN+rVV10, optB88-vdW and BEEF-vdW are single points on those. These calculations missed our marks against measured monolayers, as their changes of work function are off by 69 to 87%, mostly too negative, and their energies are unchecked. A second, harder search of 55 random layers found a packing over 0.1 eV lower for 3 of them, by up to 0.3 eV (16%). It moved their changes of work function, which depend strongly on the packing, by about 0.14 eV (12%) on average, and by up to 1.6 eV."], "members": [{"member": "R–COOH → RCOO* + ½ H₂", "rev-vdW-DF2": -2.51, "r²SCAN+rVV10": -2.52, "optB88-vdW": -3.06, "BEEF-vdW": -2.17}, {"member": "R–PO(OH)₂ → RPO₃H* + ½ H₂", "rev-vdW-DF2": -3.28, "r²SCAN+rVV10": -3.32, "optB88-vdW": -3.86, "BEEF-vdW": -2.89}, {"member": "R–SH → RS* + ½ H₂", "rev-vdW-DF2": -2.1, "r²SCAN+rVV10": -2.2, "optB88-vdW": -2.41, "BEEF-vdW": -1.62}], "agreement": {"margin": 0.1, "all methods": {"on_each_member's_sign": {"agree": 3, "disagree": 0}, "on_each_pair's_order": {"agree": 3, "disagree": 0}}, "r²SCAN+rVV10 against rev-vdW-DF2": {"on_each_member's_sign": {"agree": 3, "disagree": 0}, "on_each_pair's_order": {"agree": 3, "disagree": 0}, "mean_difference": -0.05, "mean_absolute_difference_as_percent_of_the_mean_size": 1.9, "mean_absolute_difference_in_changes_between_members_as_percent_of_their_mean_size": 7.6}, "optB88-vdW against rev-vdW-DF2": {"on_each_member's_sign": {"agree": 3, "disagree": 0}, "on_each_pair's_order": {"agree": 3, "disagree": 0}, "mean_difference": -0.48, "mean_absolute_difference_as_percent_of_the_mean_size": 18.3, "mean_absolute_difference_in_changes_between_members_as_percent_of_their_mean_size": 22.9}, "BEEF-vdW against rev-vdW-DF2": {"on_each_member's_sign": {"agree": 3, "disagree": 0}, "on_each_pair's_order": {"agree": 3, "disagree": 0}, "mean_difference": 0.403, "mean_absolute_difference_as_percent_of_the_mean_size": 15.3, "mean_absolute_difference_in_changes_between_members_as_percent_of_their_mean_size": 11.9}}}, {"quantity": "the change of work function, in eV", "methods_and_checks": ["Plane-wave PAW DFT in VASP 6.6.1, at 0 K with no vibrations. rev-vdW-DF2 relaxed the structures, and r²SCAN+rVV10, optB88-vdW and BEEF-vdW are single points on those. These calculations missed our marks against measured monolayers, as their changes of work function are off by 69 to 87%, mostly too negative, and their energies are unchecked. A second, harder search of 55 random layers found a packing over 0.1 eV lower for 3 of them, by up to 0.3 eV (16%). It moved their changes of work function, which depend strongly on the packing, by about 0.14 eV (12%) on average, and by up to 1.6 eV."], "members": [{"member": "R–COOH → RCOO* + ½ H₂", "rev-vdW-DF2": -2.6, "r²SCAN+rVV10": -2.76, "optB88-vdW": -2.56, "BEEF-vdW": -2.48}, {"member": "R–PO(OH)₂ → RPO₃H* + ½ H₂", "rev-vdW-DF2": -2.87, "r²SCAN+rVV10": -3.01, "optB88-vdW": -2.85, "BEEF-vdW": -2.79}, {"member": "R–SH → RS* + ½ H₂", "rev-vdW-DF2": -2.49, "r²SCAN+rVV10": -2.63, "optB88-vdW": -2.43, "BEEF-vdW": -2.36}], "agreement": {"margin": 0.3, "all methods": {"on_each_member's_sign": {"agree": 3, "disagree": 0}, "on_each_pair's_order": {"agree": 1, "disagree": 0, "too_close_to_tell": 2}}, "r²SCAN+rVV10 against rev-vdW-DF2": {"on_each_member's_sign": {"agree": 3, "disagree": 0}, "on_each_pair's_order": {"agree": 1, "disagree": 0, "too_close_to_tell": 2}, "mean_difference": -0.147, "mean_absolute_difference_as_percent_of_the_mean_size": 5.5, "mean_absolute_difference_in_changes_between_members_as_percent_of_their_mean_size": null}, "optB88-vdW against rev-vdW-DF2": {"on_each_member's_sign": {"agree": 3, "disagree": 0}, "on_each_pair's_order": {"agree": 1, "disagree": 0, "too_close_to_tell": 2}, "mean_difference": 0.04, "mean_absolute_difference_as_percent_of_the_mean_size": 1.5, "mean_absolute_difference_in_changes_between_members_as_percent_of_their_mean_size": null}, "BEEF-vdW against rev-vdW-DF2": {"on_each_member's_sign": {"agree": 3, "disagree": 0}, "on_each_pair's_order": {"agree": 1, "disagree": 0, "too_close_to_tell": 2}, "mean_difference": 0.11, "mean_absolute_difference_as_percent_of_the_mean_size": 4.1, "mean_absolute_difference_in_changes_between_members_as_percent_of_their_mean_size": null}}}]}